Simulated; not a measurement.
{"title": "Br dissolved in Mo₂C, between its sites and at its vacancies", "series": ["Br in conducting carbides, at vacancies", "Br in conducting carbides, between the sites", "Light impurities in Mo₂C, at C vacancies", "Light impurities in Mo₂C, at Mo vacancies", "Light impurities in Mo₂C, between the sites"], "method": "Plane-wave PAW DFT in VASP 6.6.1, in a neutral periodic cell of the ideal crystal, of fixed size, with no spin–orbit coupling. The supercells have no spin, though PBEsol tested the guest's main structures for a moment. The learned potentials PET-OMat-S 1.0 and PET-MAD-S 1.6 proposed structures and shaped the optimiser's steps, and give none of the values. r²SCAN relaxed them with quicker settings: a coarse 2×2×2 k-mesh, a smearing of 0.2 eV, a cutoff of 400 eV, and softer PAW datasets, some with fewer semicore shells. Those also gave the guest's force constants, by central differences with the host held still. Its final energies are single points at 500 eV, with the recommended or harder datasets, on a 5×5×4 mesh in the coarse mesh's density (Harris's energy), extrapolated from a smearing of 0.1 eV to none. For those each structure was given any symmetry that it had within 0.1 Å, and stretched to those datasets' lattice, which was relaxed at 800 eV. r²SCAN+rVV10, PBEsol and RPBE gave single points at those structures on the coarse mesh, stretched to each one's own lattice (for r²SCAN+rVV10 only to first order, by the pressure), and take r²SCAN's correction for the mesh and its force constants. Each relaxed its own gases and elements.", "search": "Each potential relaxed the guest from starts all over the crystal and within 2.8 Å of each vacancy, and shook the lowest forms. Forms with a neighbour of another element in the vacancy, and the guest at that neighbour's site, were also sought. r²SCAN screened the unlike low ones by single points, and relaxed the likeliest. A lower form can be missed, and the guest meets no other defect or guest. Twenty random cases were searched again, harder and from another seed but with the same potentials. They gave no lower interstitial, and one trap that was 0.04 eV lower. ", "definitions": "A solution energy is that of putting one guest atom in the crystal, in the lowest form found, and is positive where that costs energy. It's static unless it has the zero-point energies, of the guest and the gas alone. At a vacancy the guest may take the empty site or lie beside it, and the removed atom joins its own pure element (diamond; body-centred cubic Mo), so those energies are lower in a crystal that is poor in that element, and the sites are not for one equilibrium. A binding energy is that gained when an interstitial guest meets a vacancy that is already there. A solubility is the guests per host atom in equilibrium with 1 bar of each named gas, for an ideal gas and guests that don't meet. Above about −2 it only says how far the guest's activity must fall for the solution to be dilute, and any compound that the guest forms with the host would cap it. Values at a temperature count the guest's own harmonic vibrations and its equivalent places, but not the host's vibrations, expansion, melting or changes of phase, which can be worth a decade or two. A relaxation volume is the defect's swelling of the crystal at a fixed shape: the rise in the cell's pressure times its volume, over the bulk modulus for an even scaling of the perfect crystal. A free crystal's can differ much where the crystal is anisotropic or its atoms shift under pressure, and a small one even in sign. The strain energy is roughly what the even swelling would release, and hasn't been taken off.", "known_errors": "We found no sound measurement for this sort of guest and host, so these values are unchecked. In tests, a still finer mesh moved solution and binding energies by up to 0.07 eV (6%) in eight cases, harder datasets at 600 eV by up to 0.04 eV (1%) in six, and a self-consistent density moved five solution energies by up to 0.03 eV (1%). Seventeen metals' vacancies were within 3% of a second program's. The fine mesh's own correction can be 0.6 eV (20 to 60%), so the other methods, which borrow it, aren't wholly independent. The cell's size wasn't tested. Relaxation volumes come from the coarse mesh, and were up to 12% off for five interstitials, and probably about 20% for copper's vacancy, though one doubtful test gave 50%.", "doubts": ["Some of these results are doubtful; see the notes after them."], "host": {"name": "Mo₂C", "structure": "anti-α-PbO₂ type", "space_group": "Pbcn (60)", "r²SCAN lattice constants, Å": [4.728, 6.056, 5.215], "r²SCAN bulk modulus, under a uniform stretch with no relaxation, GPa": 315, "supercell": "144 sites, about 12 Å or more from their images", "formation energy, eV per atom": {"r²SCAN": -0.17, "r²SCAN+rVV10": -0.17, "PBEsol": -0.2, "RPBE": -0.18}, "r²SCAN mean Bader charges, e": {"Mo": 0.77, "C": -1.54}}, "forms": {"as an interstitial": {"solution energy, eV": {"from Br₂ gas": {"static": {"r²SCAN": 6.74, "r²SCAN+rVV10": 6.58, "PBEsol": 6.48, "RPBE": 7.07}, "with zero-point energies": {"r²SCAN": 6.77, "r²SCAN+rVV10": 6.62, "PBEsol": 6.52, "RPBE": 7.11}}, "from HBr, leaving H₂": {"static": {"r²SCAN": 7.28, "r²SCAN+rVV10": 7.12, "PBEsol": 7.01, "RPBE": 7.55}, "with zero-point energies": {"r²SCAN": 7.3, "r²SCAN+rVV10": 7.14, "PBEsol": 7.03, "RPBE": 7.57}}}, "agreement": "r²SCAN, r²SCAN+rVV10, PBEsol and RPBE put the static solution energy from Br₂ gas from 6.48 to 7.07 eV, a spread of 9% of r²SCAN's value.", "log₁₀ of the solubility in this form": {"under Br₂": {"100 °C": {"r²SCAN": -96.8, "r²SCAN+rVV10": -94.7, "PBEsol": -93.3, "RPBE": -101.3}, "400 °C": {"r²SCAN": -56.0, "r²SCAN+rVV10": -54.9, "PBEsol": -54.1, "RPBE": -58.5}, "800 °C": {"r²SCAN": -37.0, "r²SCAN+rVV10": -36.3, "PBEsol": -35.9, "RPBE": -38.6}}, "under HBr and H₂": {"100 °C": {"r²SCAN": -104.5, "r²SCAN+rVV10": -102.3, "PBEsol": -100.9, "RPBE": -108.1}, "400 °C": {"r²SCAN": -60.5, "r²SCAN+rVV10": -59.3, "PBEsol": -58.5, "RPBE": -62.5}, "800 °C": {"r²SCAN": -40.0, "r²SCAN+rVV10": -39.2, "PBEsol": -38.7, "RPBE": -41.3}}}, "r²SCAN's lowest form": {"form": "The guest lies 1.67 Å from the nearest site, which is one of Mo. Site with no atom of its own within 0.7 Å: C (1.8 Å from the guest). An atom of C (4.0 Å from the guest) lies off the sites, or shares one.", "guest's nearest atoms' distances, Å": {"Mo": [2.33, 2.34, 2.35, 2.52, 2.65, 2.74], "C": [2.9, 2.9, 3.0]}, "guest's Bader charge, e": -0.66, "guest's Bader volume, Å³": 15.7, "quanta of the guest's vibrations, meV": [24, 35, 36], "relaxation volume, Å³": 20.1, "strain energy of the fixed cell, eV": 0.22, "atoms around the guest (x y z from it, Å)": "Mo -0.65 -0.17 2.23; Mo -0.67 -2.03 -0.95; Mo -0.93 1.88 -1.06; Mo 1.87 -0.19 -1.68; Mo 1.94 1.44 1.09; Mo 1.85 -1.75 1.02; C 0.58 1.35 -2.50; C 0.61 2.84 0.11; C 2.99 -0.19 0.13; C 0.64 1.41 2.76; C 0.65 -3.27 0.14; Mo -2.92 1.38 1.04; Mo -2.94 -0.15 -1.68; Mo -0.59 2.85 1.83; Mo -0.57 -0.18 -3.39"}}, "at the C vacancy": {"lone vacancy's formation energy, eV": {"r²SCAN": 1.02, "r²SCAN+rVV10": 1.03, "PBEsol": 1.08, "RPBE": 0.96}, "solution energy, with the making of the vacancy, eV": {"from Br₂ gas": {"static": {"r²SCAN": 6.46, "r²SCAN+rVV10": 6.35, "PBEsol": 6.22, "RPBE": 6.72}, "with zero-point energies": {"r²SCAN": 6.49, "r²SCAN+rVV10": 6.38, "PBEsol": 6.25, "RPBE": 6.76}}, "from HBr, leaving H₂": {"static": {"r²SCAN": 7.0, "r²SCAN+rVV10": 6.88, "PBEsol": 6.75, "RPBE": 7.2}, "with zero-point energies": {"r²SCAN": 7.02, "r²SCAN+rVV10": 6.9, "PBEsol": 6.76, "RPBE": 7.22}}}, "binding energy, eV": {"static": {"r²SCAN": 1.3, "r²SCAN+rVV10": 1.27, "PBEsol": 1.34, "RPBE": 1.31}, "with zero-point energies": {"r²SCAN": 1.3, "r²SCAN+rVV10": 1.27, "PBEsol": 1.34, "RPBE": 1.31}}, "agreement": "r²SCAN, r²SCAN+rVV10, PBEsol and RPBE put the static binding energy from 1.27 to 1.34 eV, a spread of 5% of r²SCAN's value.", "log₁₀ of the vacancies per host atom that would trap half of the guests": {"100 °C": {"r²SCAN": -18.0, "r²SCAN+rVV10": -17.6, "PBEsol": -18.6, "RPBE": -18.2}, "400 °C": {"r²SCAN": -10.2, "r²SCAN+rVV10": -10.0, "PBEsol": -10.5, "RPBE": -10.3}, "800 °C": {"r²SCAN": -6.5, "r²SCAN+rVV10": -6.4, "PBEsol": -6.8, "RPBE": -6.6}}, "in r²SCAN": {"form": "The guest is on a site of C, 0.3 Å from its centre.", "guest's nearest atoms' distances, Å": {"Mo": [2.33, 2.35, 2.36, 2.43, 2.48, 2.49]}, "guest's Bader charge, e": -0.8, "guest's Bader volume, Å³": 15.9, "quanta of the guest's vibrations, meV": [25, 34, 35], "relaxation volume, Å³": 16.7, "strain energy of the fixed cell, eV": 0.15, "atoms around the guest (x y z from it, Å)": "Mo 0.82 -1.88 -1.11; Mo 1.02 1.81 -1.10; Mo 1.06 0.07 2.11; Mo -1.50 -1.67 0.94; Mo -1.62 1.62 0.96; Mo -1.61 0.02 -1.90; C -0.35 1.54 2.63; C -0.33 1.51 -2.68"}}, "at the Mo vacancy": {"lone vacancy's formation energy, eV": {"r²SCAN": 2.5, "r²SCAN+rVV10": 2.67, "PBEsol": 2.91, "RPBE": 2.43}, "solution energy, with the making of the vacancy, eV": {"from Br₂ gas": {"static": {"r²SCAN": 4.31, "r²SCAN+rVV10": 4.18, "PBEsol": 4.15, "RPBE": 4.62}, "with zero-point energies": {"r²SCAN": 4.34, "r²SCAN+rVV10": 4.21, "PBEsol": 4.18, "RPBE": 4.65}}, "from HBr, leaving H₂": {"static": {"r²SCAN": 4.86, "r²SCAN+rVV10": 4.72, "PBEsol": 4.68, "RPBE": 5.1}, "with zero-point energies": {"r²SCAN": 4.86, "r²SCAN+rVV10": 4.72, "PBEsol": 4.69, "RPBE": 5.11}}}, "binding energy, eV": {"static": {"r²SCAN": 4.93, "r²SCAN+rVV10": 5.07, "PBEsol": 5.24, "RPBE": 4.87}, "with zero-point energies": {"r²SCAN": 4.94, "r²SCAN+rVV10": 5.09, "PBEsol": 5.25, "RPBE": 4.89}}, "agreement": "r²SCAN, r²SCAN+rVV10, PBEsol and RPBE put the static binding energy from 4.87 to 5.24 eV, a spread of 8% of r²SCAN's value.", "log₁₀ of the vacancies per host atom that would trap half of the guests": {"100 °C": {"r²SCAN": -67.1, "r²SCAN+rVV10": -69.1, "PBEsol": -71.3, "RPBE": -66.4}, "400 °C": {"r²SCAN": -37.5, "r²SCAN+rVV10": -38.6, "PBEsol": -39.8, "RPBE": -37.1}, "800 °C": {"r²SCAN": -23.7, "r²SCAN+rVV10": -24.4, "PBEsol": -25.2, "RPBE": -23.5}}, "in r²SCAN": {"form": "The guest lies 0.8 Å from the nearest site, which is one of Mo. Sites with no atom of their own within 0.7 Å: Mo (0.8 Å from the guest), C (1.3 Å from the guest). An atom of C (3.2 Å from the guest) lies off the sites, or shares one.", "guest's nearest atoms' distances, Å": {"Mo": [2.53, 2.55, 2.57, 2.57, 3.18, 3.19, 3.19, 3.21], "C": [2.72, 2.75, 3.16, 3.26]}, "guest's Bader charge, e": -0.56, "guest's Bader volume, Å³": 18.0, "quanta of the guest's vibrations, meV": [18, 25, 27], "relaxation volume, Å³": 7.0, "strain energy of the fixed cell, eV": 0.03, "atoms around the guest (x y z from it, Å)": "Mo 0.45 -2.47 -0.30; Mo 0.42 -0.93 2.34; Mo -1.91 0.63 1.60; Mo -2.00 -1.05 -1.24; C 1.64 0.59 -2.08; C 1.65 2.12 0.60; C -2.96 -0.92 0.61; Mo 2.80 -0.92 -1.20; Mo -2.01 2.18 -1.18; Mo 0.52 -0.97 -2.99; Mo 0.47 2.15 2.34; C -0.67 -2.43 -2.07; Mo 2.88 0.72 1.50; Mo -1.91 -2.47 1.49"}}}, "notes_on_the_results": {"doubts": ["This crystal has empty places, and in the lowest interstitial at least one of its atoms has left its own site, which may take a high barrier. The values assume that such an atom stays near, though it may go off altogether and leave the guest with a vacancy. By the quicker settings, the guest in the undisturbed crystal lies about 0.7 eV higher, and would have a higher solution energy, a stronger binding to vacancies and perhaps a lower barrier, by up to that much."]}, "run_times": ["a perfect crystal, relaxed in r²SCAN in VASP, 4 runs (1 to 12 atoms): 68 to 1,461 s each on 32 vCPUs (AMD EPYC, Intel Xeon).", "a perfect crystal, relaxed in PBEsol in VASP, 3 runs (1 to 12 atoms): 40 to 819 s each on 32 vCPUs (AMD EPYC).", "a perfect crystal, relaxed in RPBE in VASP, 3 runs (1 to 12 atoms): 35 to 902 s each on 32 vCPUs (AMD EPYC, Intel Xeon).", "a perfect crystal, relaxed in r²SCAN+rVV10 in VASP, 3 runs (1 to 12 atoms): 50 to 835 s each on 32 vCPUs (AMD EPYC, Intel Xeon).", "a reference gas, relaxed in r²SCAN in VASP, with its vibrations, 3 runs (2 atoms): 171 to 225 s each on 16 vCPUs (AMD EPYC).", "a reference gas, relaxed in PBEsol in VASP, with its vibrations, 3 runs (2 atoms): 78 to 195 s each on 16 vCPUs (AMD EPYC).", "a reference gas, relaxed in RPBE in VASP, with its vibrations, 3 runs (2 atoms): 80 to 177 s each on 16 vCPUs (AMD EPYC).", "a reference gas, relaxed in r²SCAN+rVV10 in VASP, with its vibrations, 3 runs (2 atoms): 389 to 766 s each on 16 vCPUs (AMD EPYC).", "single points in r²SCAN and r²SCAN+rVV10 in VASP, with Bader charges by critic2, and r²SCAN's levels on the fine mesh, 12 runs (143 to 145 atoms): 6,615 to 20,342 s each on 32 vCPUs (AMD EPYC, Intel Xeon).", "a PBEsol single point in VASP, on the coarse mesh, 12 runs (143 to 145 atoms): 1,080 to 2,411 s each on 16 vCPUs (AMD EPYC, Intel Xeon).", "a RPBE single point in VASP, on the coarse mesh, 12 runs (143 to 145 atoms): 1,386 to 3,221 s each on 16 vCPUs (AMD EPYC, Intel Xeon).", "a search for forms and paths with the learned potential PET-OMat-S 1.0, which only proposes structures (145 atoms): 1,374 s on 8 vCPUs (Intel Xeon).", "a search for forms and paths with the learned potential PET-MAD-S 1.6, which only proposes structures (145 atoms): 1,215 s on 8 vCPUs (Intel Xeon).", "the choice of the next runs, with any further paths from the learned potential PET-OMat-S 1.0, 8 runs: 3 to 284 s each on 4 vCPUs (AMD EPYC, Intel Xeon).", "a r²SCAN single point in VASP, to screen a proposed structure, 95 runs (143 to 145 atoms): 1,081 to 4,817 s each on 16 vCPUs (AMD EPYC, Intel Xeon).", "a r²SCAN relaxation in VASP, with the guest's force constants, 10 runs (144 to 145 atoms): 3,274 to 9,583 s each on 32 vCPUs (AMD EPYC, Intel Xeon).", "a r²SCAN search for a saddle in VASP, with the guest's force constants and a descent to its ends, 11 runs (145 atoms): 5,548 to 21,662 s each on 32 vCPUs (AMD EPYC, Intel Xeon).", "a r²SCAN search for a saddle in VASP, from an elastic band, with the guest's force constants and a descent to its ends (145 atoms): 16,462 s on 32 vCPUs (AMD EPYC).", "the choice of the next runs, with any further paths from the learned potential PET-OMat-S 1.0, 3 runs: 1 to 174 s each on 16 vCPUs (AMD EPYC 9755, Intel Xeon 6975P-C).", "a learned potential's force constants, which shape the optimiser's steps (145 atoms): 41 s on 16 vCPUs (Intel Xeon 6975P-C).", "PBEsol single points in VASP, with and without spin, 4 runs (144 to 145 atoms): 3,890 to 5,172 s each on 16 vCPUs (AMD EPYC, Intel Xeon).", "a search for single sites' forms with the learned potential PET-MAD-S 1.6, which only proposes structures, 2 runs (143 atoms): 380 to 701 s each on 4 vCPUs (AMD EPYC, Intel Xeon).", "a search for single sites' forms with the learned potential PET-OMat-S 1.0, which only proposes structures, 2 runs (143 atoms): 536 to 617 s each on 4 vCPUs (AMD EPYC).", "a r²SCAN relaxation in VASP, 2 runs (143 atoms): 2,231 to 2,242 s each on 32 vCPUs (AMD EPYC, Intel Xeon).", "a search for the guest's forms at a vacancy with the learned potential PET-OMat-S 1.0, which only proposes structures, 4 runs (144 atoms): 204 to 547 s each on 8 vCPUs (AMD EPYC).", "a search for the guest's forms at a vacancy with the learned potential PET-MAD-S 1.6, which only proposes structures, 2 runs (144 atoms): 290 to 384 s each on 8 vCPUs (AMD EPYC)."]}